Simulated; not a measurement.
{"formula": "Rb5GdO4", "space_group": "Pmmn", "property": "magnetic ordering temperature, exchange couplings and magnons", "method": {"name": "r²SCAN+rVV10 fit to collinear orders' energies, with a classical Monte Carlo", "program": "The DFT code and UppASD 6.0.2", "known_error": "Our tests had too few crystals with such spins to give its error."}, "notes": ["These values belong to the calculated collinear order, which may well not be the real one, and another order would have others.", "The couplings are from the energies of collinear orders, with the relaxed crystal held. 15 runs were made, in cells of up to 40 atoms. The k-meshes have 12 to 24 points.", "The remaining notes are on the crystal's structure and ground state.", "The gap in r²SCAN+rVV10 is typically 20 to 30% too narrow, by our tests.", "r²SCAN+rVV10 can choose the wrong magnetic order, or give one to a crystal that really has none."], "caution": "Some of these results are doubtful; see the notes after them.", "structure": {"origin_choice": 2, "cell": {"a": 8.462, "b": 8.958, "c": 6.551}, "sites": [["Rb", "2a", 0.25, 0.25, 0.1667], ["Rb", "8g", 0.0148, 0.5609, 0.2599], ["Gd", "2b", 0.25, 0.75, 0.7848], ["O", "4e", 0.25, 0.5429, 0.9642], ["O", "4f", 0.5302, 0.25, 0.3901]], "relaxed_in": "r²SCAN+rVV10", "starting_structure": "a guess, made by putting other elements into another crystal's structure, and relaxing or resizing it with learned potentials"}, "values": {"curie_temperature_K": null}, "ground_state": {"method": "r²SCAN+rVV10", "program": "dft", "energy_above_hull_meV_per_atom": 22, "magnetic_order": "ferromagnetic", "kind_of_order_is_decided_in_this_method": false}, "notes_on_the_results": {"notes": ["They are fitted to E = −Σ J e·e over pairs of unit vectors, so a positive J favours parallel spins. There are 5 couplings, out to 9.0 Å, which take in those of longer bonds. The fit misses the energies by 0.00 meV per spin, where those energies span 0.05 meV per spin. The spins are Gd 7.0 μB, by the orders' net moments. One of the orders lies 0.05 meV per spin below the calculated order.", "No coupling reaches 0.01 meV, so its spins are as good as free, and there are no values.", "The remaining notes are on the crystal's structure and ground state.", "The magnetic order is undecided, since the lowest states are too close to rank with confidence."]}, "run_times": {"this_property": ["r²SCAN+rVV10 single point, 13 runs (40 atoms, spin-polarised): from 10 s (16 k-points) to 49 s (12 k-points) on 16 vCPUs, summing to 5.5 min.", "r²SCAN+rVV10 single point, 2 runs (20 atoms, 24 k-points, spin-polarised): 40 to 51 s each on 4 vCPUs (Intel Xeon).", "Together these used 95 vCPU-minutes."]}}